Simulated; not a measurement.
{"material": "Fm-3m Rh(111) on P-4m2 InGaP₂(100) [zincblende (110)]", "family": "metals on semiconductors and insulators", "design": {"substrate": "InGaP2", "film": "Rh", "fit": 1}, "method": "One abrupt interface between two stoichiometric slabs in vacuum, at 0 K, with the film strained to the substrate. Indices are on the axes of each space group's standard setting. Each crystal was relaxed beforehand in r²SCAN+rVV10 in VASP. The learned potential PET-MAD ranked its faces and endings, and with D3 chose the arrangement, and but for magnetic metals and some other magnets set the film's thinning and inner displacements and each slab's far face, which DFT holds as they are. r²SCAN+rVV10 in our DFT code (PAW, 480 eV, dipole correction) relaxed up to 6 Å on each side of the interface, and the same atoms of each slab alone, for up to three pairs of endings. The values are those of the pair with the highest work of separation less the cost of its two cuts, which is the potential's less what the bare slabs gain in DFT. Band edges are those of the unstrained bulk crystals in HSE06, plus any spin–orbit shift from r²SCAN in VASP, lined up by the atoms' potentials in each slab's middle, and followed to the interface along any field there.", "check_against_measurements": {"summary": "The barriers were compared with published measurements on 249 pairs, whatever face was measured and with a pair's two barriers related by its measured gap, and were 0.45 eV off for electrons and 0.53 for holes (root mean square), with the largest misses on wide gaps. Their differences between two substrates under one metal beat predicting none, though for electrons only narrowly without the gaps of over 5 eV, but those between two metals on one substrate didn't: they were 0.44 eV off against 0.38, though 70% of those measured at 0.2 eV or more had the right sign. The works were compared with those of 62 pairs, mostly from liquid drops on ceramics or glass and then raised by 28% (the median by which the solid metals' calculated surface energies exceed their liquids' measured surface tensions), and were 0.76 J/m² too high on average, most of all on nitrides, SiC and diamond, and their differences were worse than predicting none (1.04 against 0.54 J/m²). The dipole is unchecked. Where two metals' barriers were calculated to differ by 0.65 eV or more, the measured difference was typically a third of that, so a ranking of metals is the calculation's, and may not hold in real contacts. The 25 electron barriers that were calculated at 0.6 eV or less, with 1.5 eV or more for holes, were 0.5 eV too low on average. About a fifth of the library was added after this comparison: most of its magnets, ordered alloys and semimetals, every crystal of over 24 atoms, and those with Pr, Nd or a noble gas. Eleven electron barriers with those metals, seven of them Cr's, were then 0.77 eV off, or 0.43 without Cr on BN, which was 2.2 eV too low. Three more were stopped unfinished.", "properties": {"electron barrier": {"bar": "missed, with an error in a change of substrate of 0.63 eV, against a bar of 0.40 and 1.31 for predicting no change", "least_change_taken_as_resolved": "0.65 eV"}, "hole barrier": {"bar": "missed, with an error in a change of substrate of 0.80 eV, against a bar of 0.40 and 1.71 for predicting no change", "least_change_taken_as_resolved": "0.8 eV"}}, "failed": {"a barrier's change between two metals on one substrate": "an error of 0.44 eV, against a bar of 0.40 and 0.38 for predicting no change", "work of separation": "an error in a change of 1.04 J/m², against a bar of 0.45 and 0.54 for predicting no change"}}, "known_limit": "Against measurements of liquid metals on crystals with a gap, this method's works of separation did worse than predicting no change. They are those of ideal, clean faces, and can be many times the measured ones, above all on diamond, SiC and nitrides.", "warnings": ["Under this face, InGaP₂'s ordered cell has planes with unlike shares of In and Ga, where a random alloy's are alike. So its bare levels and the values belong to this ordering and ending, and needn't be the alloy's.", "InGaP₂ is a small ordered cell, which stands for a crystal whose mixed atoms are usually disordered. Its gap and band edges may differ from a random one's by a few tenths of an eV.", "Nothing tests how far the two crystals would react in time, or whether this interface could be grown. Other faces, endings or oxygen contents can give very different values."], "caution": "Some of these results are doubtful; see the notes after them.", "substrate": {"formula": "InGaP2", "space_group": "P-4m2", "lattice_lengths_A": [3.985, 3.985, 5.709], "face": "(100)", "cells_in_the_ending": 1, "outer_planes_before_relaxing": "GaP, InP at 2.0 Å", "on_the_relaxed_bare_face": "each element's outermost atom lies at a depth of 0.0 Å for P, 0.7 Å for Ga and 2.1 Å for In", "hse06_gap_eV": 1.78, "r2scan_rvv10_gap_without_spin_orbit_coupling_eV": 1.39, "spin_orbit_coupling_included": true, "bare_ionisation_energy_eV": 5.76, "bare_electron_affinity_eV": 3.98}, "film": {"formula": "Rh", "space_group": "Fm-3m", "lattice_lengths_A": [3.795, 3.795, 3.795], "face": "(111)", "cells_in_the_ending": 1, "outer_planes_before_relaxing": "Rh, Rh at 2.2 Å", "note": "The lattice lengths are the unstrained crystal's, and the bare levels the strained film's.", "bare_work_function_eV": 5.24}, "fit": "11 cells of Rh(111) on 3 of InGaP₂(100), with [2-31] along [011], in 68.2 Å² and 138 atoms; the film is strained by +2.4% and −2.8% in the plane and +0.3% along its normal", "values": {"electron_barrier_eV": 0.42, "hole_barrier_eV": 1.36, "work_of_separation_J_per_m2": 3.06, "shortest_distance_across_A": 2.19, "interface_dipole_eV": 0.84}, "standard_errors": {}, "definitions": {"electron_barrier_eV": "The substrate's conduction edge less the Fermi level.", "hole_barrier_eV": "The Fermi level less the substrate's valence edge.", "work_of_separation_J_per_m2": "The energy to part the interface into two relaxed slabs, with the film still strained.", "shortest_distance_across_A": "The shortest distance between an atom of the substrate and one of the film.", "interface_dipole_eV": "How far joining raises the film's levels against the substrate's, from where a common vacuum level puts them."}, "search": ["the learned potential PET-MAD, with D3's dispersion, relaxed 32 placings of 2 pairs of endings, and has a work of separation of 3.04 J/m² for this one", "InGaP₂ ends, before relaxing and in one cell of its face, in GaP, InP at 2.0 Å", "InGaP₂'s indices are on its ordered cell's axes, and its (100) is the (110) face of its parent zincblende"], "other_endings": ["in the same DFT with InGaP₂ ending in InP, GaP at 2.0 Å, which ranks 0.14 J/m² behind: electron barrier 0.44 eV, hole barrier 1.34 eV, dipole +1.17 eV and work of separation 2.93 J/m², with a bare ionisation energy of 5.41 eV for InGaP₂ and Rh–P nearest across (its joined cell's furthest atom, of P, moved 1.13 Å; less sure, for the start of a reaction or of mixing)"], "bonding": "shortest distance across 2.19 Å (Rh–P, the film's atom first); contacts within 1.17 times their covalent radii and 0.7 Å of both atoms' shortest: Rh–P 13.2 per nm² at 2.19–2.31 Å, Rh–Ga 13.2 per nm² at 2.35–2.53 Å", "structure": {"cell_A": [[3.985, 5.709, 0.0], [-7.969, 5.709, 0.0], [0.0, 0.0, 48.0]], "symbols": "In P Ga P In P Ga P In P Ga P In P Ga P In P Ga P In P Ga P In P Ga P In P Ga P In P Ga P In P Ga P In P Ga P In P Ga P In P Ga P In P Ga P In P Ga P In P Ga P In P Ga P In P Ga P Rh Rh Rh Rh Rh Rh Rh Rh Rh Rh Rh Rh Rh Rh Rh Rh Rh Rh Rh Rh Rh Rh Rh Rh Rh Rh Rh Rh Rh Rh Rh Rh Rh Rh Rh Rh Rh Rh Rh Rh Rh Rh Rh Rh Rh Rh Rh Rh Rh Rh Rh Rh Rh Rh Rh Rh Rh Rh Rh Rh Rh Rh Rh Rh Rh Rh", "substrate_atoms": 72, "positions_from_the_learned_potential_A": [[-3.99, 5.31, 7.09], [-2.0, 9.66, 6.52], [-1.99, 8.55, 8.63], [-3.98, 7.24, 8.66], [-3.98, 5.7, 10.69], [-1.99, 9.84, 10.66], [-1.99, 8.56, 12.66], [-3.98, 7.26, 12.66], [-3.98, 5.71, 14.66], [-1.99, 9.87, 14.66], [-1.99, 8.56, 16.65], [-3.98, 7.26, 16.65], [-3.98, 5.71, 18.64], [-1.99, 9.87, 18.64], [-1.99, 8.56, 20.63], [-3.98, 7.26, 20.63], [-3.98, 5.71, 22.63], [-1.99, 9.87, 22.63], [-1.97, 8.56, 24.58], [-3.98, 7.31, 24.6], [-3.95, 5.74, 26.52], [-2.01, 9.95, 26.5], [-1.54, 9.44, 28.7], [-4.02, 6.57, 28.91], [-3.99, 11.01, 7.09], [1.99, 3.95, 6.52], [-5.98, 8.55, 8.63], [0.0, 1.53, 8.66], [-3.98, 11.41, 10.69], [1.99, 4.13, 10.66], [1.99, 2.85, 12.66], [-0.0, 1.55, 12.66], [0.0, 0.0, 14.66], [1.99, 4.16, 14.66], [1.99, 2.85, 16.65], [-0.0, 1.55, 16.65], [0.0, 0.0, 18.64], [1.99, 4.16, 18.64], [1.99, 2.85, 20.63], [-0.0, 1.55, 20.63], [0.0, 0.0, 22.63], [1.99, 4.16, 22.63], [1.99, 2.87, 24.59], [0.01, 1.56, 24.64], [0.02, 0.15, 26.73], [2.03, 4.24, 26.55], [2.13, 3.37, 28.68], [-0.01, 1.52, 28.92], [-0.01, 5.31, 7.09], [-2.0, 3.95, 6.52], [-1.99, 2.84, 8.63], [0.0, 7.24, 8.66], [0.0, 5.7, 10.69], [-1.99, 4.13, 10.66], [-1.99, 2.85, 12.66], [-0.0, 7.26, 12.66], [0.0, 5.71, 14.66], [-1.99, 4.16, 14.66], [-1.99, 2.85, 16.65], [-0.0, 7.26, 16.65], [0.0, 5.71, 18.64], [-1.99, 4.16, 18.64], [-1.99, 2.85, 20.63], [-0.0, 7.26, 20.63], [0.0, 5.71, 22.63], [-1.99, 4.16, 22.63], [-2.01, 2.8, 24.55], [-0.02, 7.21, 24.67], [-0.08, 5.65, 26.67], [-2.05, 4.05, 26.54], [-2.32, 3.01, 28.63], [-0.62, 6.6, 28.95], [-6.53, 7.49, 41.48], [-0.11, 1.62, 39.33], [0.5, 3.02, 37.17], [-6.48, 7.54, 34.96], [-0.06, 1.66, 32.8], [0.54, 3.08, 30.52], [-6.17, 4.9, 41.48], [-3.74, 10.45, 39.33], [-7.11, 6.13, 37.17], [-6.11, 4.94, 34.98], [-3.68, 10.5, 32.87], [-7.04, 6.12, 30.59], [-4.35, 9.05, 41.48], [2.06, 3.18, 39.33], [2.67, 4.58, 37.17], [-4.31, 9.09, 34.99], [2.1, 3.24, 32.8], [2.76, 4.67, 30.68], [-3.63, 3.86, 41.48], [-1.2, 9.41, 39.33], [-4.57, 5.1, 37.17], [-3.6, 3.91, 34.96], [-5.13, 3.73, 32.77], [-4.54, 5.14, 30.52], [-1.82, 8.01, 41.48], [-3.37, 7.85, 39.33], [-2.76, 9.25, 37.17], [-1.77, 8.04, 34.97], [-3.32, 7.88, 32.81], [-2.78, 9.31, 30.73], [-3.99, 6.45, 41.48], [-5.55, 6.3, 39.33], [-4.93, 7.69, 37.17], [-3.94, 6.5, 34.98], [-5.49, 6.34, 32.79], [-4.91, 7.78, 30.53], [-1.09, 2.82, 41.48], [-2.65, 2.66, 39.33], [-2.04, 4.06, 37.17], [-1.05, 2.86, 34.97], [-2.62, 2.72, 32.76], [-1.92, 4.17, 30.7], [0.72, 6.97, 41.48], [-0.84, 6.81, 39.33], [-0.22, 8.21, 37.17], [0.77, 7.03, 34.97], [-0.79, 6.86, 32.77], [-0.11, 8.28, 30.35], [-1.46, 5.41, 41.48], [-3.01, 5.26, 39.33], [-2.4, 6.65, 37.17], [-1.42, 5.46, 34.97], [-2.98, 5.32, 32.79], [-2.35, 6.72, 30.38], [3.25, 5.93, 41.48], [1.7, 5.78, 39.33], [-1.67, 1.46, 37.17], [3.31, 5.99, 35.0], [1.76, 5.85, 32.84], [-1.62, 1.5, 30.49], [1.08, 4.38, 41.48], [-0.48, 4.22, 39.33], [0.14, 5.61, 37.17], [1.12, 4.43, 35.0], [-0.4, 4.25, 32.83], [0.3, 5.6, 30.66]], "relaxed_positions_A": [[-3.99, 5.31, 7.09], [-2.0, 9.66, 6.52], [-1.99, 8.55, 8.63], [-3.98, 7.24, 8.66], [-3.98, 5.7, 10.69], [-1.99, 9.84, 10.66], [-1.99, 8.56, 12.66], [-3.98, 7.26, 12.66], [-3.98, 5.71, 14.66], [-1.99, 9.87, 14.66], [-1.99, 8.56, 16.65], [-3.98, 7.26, 16.65], [-3.98, 5.71, 18.64], [-1.99, 9.87, 18.64], [-1.99, 8.56, 20.63], [-3.98, 7.26, 20.63], [-3.98, 5.71, 22.63], [-1.99, 9.87, 22.63], [-1.97, 8.57, 24.6], [-3.97, 7.31, 24.59], [-3.94, 5.74, 26.52], [-2.0, 9.97, 26.51], [-1.59, 9.45, 28.73], [-4.01, 6.56, 28.93], [-3.99, 11.01, 7.09], [1.99, 3.95, 6.52], [-5.98, 8.55, 8.63], [0.0, 1.53, 8.66], [-3.98, 11.41, 10.69], [1.99, 4.13, 10.66], [1.99, 2.85, 12.66], [0.0, 1.55, 12.66], [0.0, 0.0, 14.66], [1.99, 4.16, 14.66], [1.99, 2.85, 16.65], [0.0, 1.55, 16.65], [0.0, 0.0, 18.64], [1.99, 4.16, 18.64], [1.99, 2.85, 20.63], [0.0, 1.55, 20.63], [0.0, 0.0, 22.63], [1.99, 4.16, 22.63], [1.99, 2.88, 24.61], [0.01, 1.57, 24.62], [0.02, 0.16, 26.72], [2.04, 4.25, 26.55], [2.15, 3.46, 28.73], [-0.02, 1.46, 28.94], [-0.01, 5.31, 7.09], [-2.0, 3.95, 6.52], [-1.99, 2.84, 8.63], [0.0, 7.24, 8.66], [0.0, 5.7, 10.69], [-1.99, 4.13, 10.66], [-1.99, 2.85, 12.66], [0.0, 7.26, 12.66], [0.0, 5.71, 14.66], [-1.99, 4.16, 14.66], [-1.99, 2.85, 16.65], [0.0, 7.26, 16.65], [0.0, 5.71, 18.64], [-1.99, 4.16, 18.64], [-1.99, 2.85, 20.63], [0.0, 7.26, 20.63], [0.0, 5.71, 22.63], [-1.99, 4.16, 22.63], [-2.01, 2.8, 24.56], [-0.03, 7.21, 24.66], [-0.08, 5.64, 26.66], [-2.05, 4.04, 26.55], [-2.32, 3.07, 28.67], [-0.62, 6.56, 28.97], [-6.52, 7.47, 41.52], [-0.11, 1.6, 39.37], [0.51, 3.0, 37.21], [-6.47, 7.52, 35.01], [-0.05, 1.64, 32.85], [0.53, 3.05, 30.52], [-6.16, 4.87, 41.52], [-3.73, 10.43, 39.37], [-7.1, 6.11, 37.21], [-6.1, 4.92, 35.03], [-3.69, 10.48, 32.9], [-7.05, 6.11, 30.65], [-4.35, 9.03, 41.52], [2.07, 3.16, 39.37], [2.68, 4.56, 37.21], [-4.31, 9.07, 35.03], [2.1, 3.21, 32.83], [2.75, 4.64, 30.74], [-3.62, 3.84, 41.52], [-1.19, 9.39, 39.37], [-4.56, 5.07, 37.21], [-3.59, 3.89, 35.0], [-5.13, 3.7, 32.81], [-4.54, 5.13, 30.56], [-1.81, 7.99, 41.52], [-3.37, 7.83, 39.37], [-2.75, 9.23, 37.21], [-1.76, 8.02, 35.02], [-3.31, 7.86, 32.85], [-2.75, 9.3, 30.77], [-3.98, 6.43, 41.52], [-5.54, 6.28, 39.37], [-4.92, 7.67, 37.21], [-3.94, 6.48, 35.03], [-5.49, 6.32, 32.83], [-4.92, 7.76, 30.55], [-1.09, 2.8, 41.52], [-2.64, 2.64, 39.37], [-2.03, 4.04, 37.21], [-1.04, 2.84, 35.02], [-2.61, 2.7, 32.81], [-1.93, 4.13, 30.77], [0.73, 6.95, 41.52], [-0.83, 6.79, 39.37], [-0.22, 8.19, 37.21], [0.77, 7.01, 35.03], [-0.77, 6.84, 32.82], [-0.12, 8.26, 30.35], [-1.45, 5.39, 41.52], [-3.0, 5.24, 39.37], [-2.39, 6.63, 37.21], [-1.41, 5.44, 35.01], [-2.99, 5.29, 32.84], [-2.34, 6.69, 30.4], [3.26, 5.91, 41.52], [1.71, 5.76, 39.37], [-1.66, 1.44, 37.21], [3.31, 5.97, 35.05], [1.76, 5.82, 32.88], [-1.62, 1.48, 30.52], [1.09, 4.36, 41.52], [-0.47, 4.2, 39.37], [0.15, 5.59, 37.21], [1.13, 4.42, 35.03], [-0.4, 4.22, 32.86], [0.27, 5.61, 30.72]], "largest_force_eV_per_A": 0.011}, "notes_on_the_results": {"warnings": ["The crystals have begun to react or mix, and the values include that. These atoms have lost at least half of their shortest bonds to their own crystal, and are bonded to the other: 1 P of InGaP₂ (from Ga to Rh)."]}, "run_times": ["structure search with the learned potential PET-MAD and D3 (138 atoms): 193 s on 16 vCPUs (Intel Xeon).", "r²SCAN+rVV10 potentials and edges of a bulk crystal in our DFT code (4 atoms): 5 s on 16 vCPUs (AMD EPYC).", "HSE06 band edges of a bulk crystal in our DFT code (4 atoms): 8 s on 16 vCPUs (AMD EPYC).", "r²SCAN+rVV10 relaxation of a slab in our DFT code, 5 runs (66 to 138 atoms): 68 to 702 s each on 16 vCPUs (Intel Xeon).", "r²SCAN+rVV10 single point of a slab in our DFT code, 2 runs (138 atoms): 270 to 337 s each on 60 vCPUs (Intel Xeon).", "r²SCAN+rVV10 single point of a slab in our DFT code, 3 runs (66 to 72 atoms): 128 to 191 s each on 16 vCPUs (Intel Xeon)."]}